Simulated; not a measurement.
{"formula": "La6Rh20P13", "space_group": "P-3", "property": "orbital make-up of the electronic states", "method": {"name": "r²SCAN, with Löwdin's projections of the states", "program": "our DFT code", "known_error": "In our tests on 61 crystals, our DFT code and VASP agreed within 0.05 eV on a centre and 1 point on a share nine times in ten, but another choice of orbitals often changes a share by 10 to 60% of itself, and typically moves a centre by 0.1 eV, or by 0.3 for an early metal's d and 0.7 for a metal's p."}, "notes": ["Our DFT code projects the states on free atoms' orbitals, made orthogonal by Löwdin's method, and our own script averages over energy, so counts and shares are approximate.", "A shell's centre is the mean energy of the middle 80% of its filled states, over all its element's atoms, and its marks are the means around their 10% and 90% points. Its count includes its share of the bonds, so a formally empty shell has one too.", "Energies are from the Fermi level, and states are counted down to −12 eV, or −17 for La 5d and P 3p. A shell may have gaps between its marks, so its centre is a mean and needn't be a level. Weight in a distant band can pull a mark far out, and the centre too.", "Densities of states are of both spins, and are converged to about 5%, except beside narrow peaks and in dips. Those at the Fermi level are averaged over about 0.1 eV, so beside a steep edge they take in its tail.", "The rest of the states lies in shells that aren't named, such as most elements' outer s, or in no orbital, as between the atoms. Most metals' empty p shells aren't projected on, so their neighbours' counts and shares take in part of that weight.", "The d shell of La is wide enough to take in part of the neighbours' states, so its weight in the filled states and at the Fermi level can be too high.", "The f shell of La is empty in the free atom, so its count is mixed in from other states, and its weight in the filled states and at the Fermi level depends much on the projection."], "structure": {"cell": {"a": 13.501, "c": 3.954}, "sites": [["La", "6g", 0.1886, 0.4708, 0.2479], ["Rh", "2d", "1/3", "2/3", 0.7499], ["Rh", "6g", 0.0249, 0.5848, 0.2481], ["Rh", "6g", 0.075, 0.7518, 0.7438], ["Rh", "6g", 0.0916, 0.9084, 0.2463], ["P", "1a", 0, 0, 0], ["P", "6g", 0.0501, 0.2772, 0.7445], ["P", "6g", 0.1319, 0.6131, 0.7488]], "relaxed_in": "r²SCAN", "starting_structure": "a guess, made by putting other elements into another crystal's structure, and relaxing or resizing it with learned potentials"}, "values": {"filled_shells": {"La 5d": {"electrons_per_atom": 2.2, "centre_eV": -3.31, "lower_mark_eV": null, "upper_mark_eV": -0.7}, "La 4f": {"electrons_per_atom": 0.2, "centre_eV": -2.29, "lower_mark_eV": -5.5, "upper_mark_eV": -0.4}, "Rh 4d": {"electrons_per_atom": 8.2, "centre_eV": -3.23, "lower_mark_eV": -5.9, "upper_mark_eV": -1.3}, "P 3p": {"electrons_per_atom": 3.4, "centre_eV": -5.09, "lower_mark_eV": -6.8, "upper_mark_eV": -1.6}}, "states_at_the_fermi_level_per_eV_per_atom": 0.65, "mean_states_per_eV_per_atom_in_ranges_from_the_fermi_level": {"−1.5 to 0 eV": 0.49, "−0.3 to 0 eV": 0.44, "0 to 0.3 eV": 0.68, "0 to 1.5 eV": 0.54}, "shares_at_the_fermi_level_percent": {"Rh 4d": 61, "P 3p": 16, "La 5d": 14, "La 4f": 2, "the rest": 7}, "states_at_the_fermi_level_per_eV_per_atom_of_its_element": {"La 5d": 0.61, "La 4f": 0.083, "Rh 4d": 0.78, "P 3p": 0.32}}, "ground_state": {"method": "r²SCAN", "program": "our DFT code", "energy_above_hull_meV_per_atom": 4, "magnetic_order": "none"}, "notes_on_the_results": {"notes": ["Part of La 5d lies far down, among the s bands, which pull its lower mark down to −9.0 eV, so that isn't given as a value.", "Within 1.5 eV of the Fermi level the density of states, per eV and atom and averaged over about 0.1 eV, is highest (0.89) at the lower end of that range. Within 1.5 eV of the Fermi level it is lowest (0.26) at −0.35 eV."]}, "run_times": {"this_property": ["Our DFT code, r²SCAN single point with density of states (39 atoms, 81 k-points, 612-point k-mesh for the density of states): 7.3 min on 16 vCPUs (Intel Xeon)."]}}